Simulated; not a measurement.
{"formula": "RbCr3Se3", "space_group": "P6_3/m", "property": "magnetic ground state among collinear orders", "method": {"name": "r²SCAN", "program": "dft", "known_error": "On insulators without a U in our tests, it told rightly whether a magnet has a net moment or is an antiferromagnet in 124 of 135, missed measured ordered moments by 0.4 μB on average, and gave an order to 9 of 22 that really have none. Its competing phases and elements may have used any of our builds. Put on one zero, their energies agreed within 0.13 meV per atom in nine of ten, but about one magnetic run in fifty ended in another state."}, "notes": ["The moments are spins alone, and a site's is that within a sphere whose radius is about 0.4 of its atom's shortest bond."], "caution": "Some of these results are doubtful; see the notes after them.", "values": {"magnetic_order": "antiferromagnetic", "kind_of_order_is_decided_in_this_method": true, "net_moment_μB_per_formula_unit": 0.0, "site_moments_μB": {"Cr": [3.25, -3.25]}, "list_of_orders": [{"order": "the ground state's order (spins opposed in all of the Cr–Cr pairs at 2.84 Å and all at 6.43 Å)", "energy_meV_per_magnetic_atom": -333}, {"order": "spins opposed in all of the Cr–Cr pairs at 2.84 Å and 1/3 at 6.43 Å", "energy_meV_per_magnetic_atom": -332}, {"order": "spins opposed in 2/3 of the Cr–Cr pairs at 2.84 Å and 2/3 at 6.43 Å", "energy_meV_per_magnetic_atom": -320}, {"order": "spins opposed in 2/3 of the Cr–Cr pairs at 2.84 Å and none at 6.43 Å", "energy_meV_per_magnetic_atom": -320}, {"order": "parallel spins", "energy_meV_per_magnetic_atom": 0}]}, "structure": {"cell": {"a": 9.325, "c": 4.532}, "sites": [["Rb", "2c", "1/3", "2/3", 0.25], ["Cr", "6h", 0.033, 0.2005, 0.25], ["Se", "6h", 0.338, 0.2817, 0.25]], "relaxed_in": "r²SCAN", "starting_structure": "a guess, made by putting other elements into another crystal's structure, and relaxing or resizing it with learned potentials"}, "ground_state": {"method": "r²SCAN", "program": "dft", "energy_above_hull_meV_per_atom": 0}, "notes_on_the_results": {"notes": ["By their coarse meshes of k-points, the list's energies can be several meV off.", "Spins are opposed in all of the Cr–Cr pairs at 2.85 Å and in none at 3.01 Å. The spins form alternating (001) layers, 2.3 Å apart.", "This is the lowest state found from 34 collinear starts. The list's distances and energies, per Cr, are from rougher runs with fewer k-points, on one structure close to the final one. With the two compared states relaxed and with the full k-points, this state lies 294 meV per Cr below parallel spins. The list leaves out further states, from −148 up. In the list, the states at −320 and 0 are metals.", "Parallel spins stay a metal, where this order has a gap. They may have missed a filling of the orbitals that would give them one too, so the difference between the two may not be a coupling of the spins.", "Parallel spins gain 128 meV per Cr over the state without moments, to which they first led, when they are relaxed from the opposed order's symmetrised structure and larger moments. That shifts atoms by up to 0.39 Å, and the gain includes any tilts or other moves that come with it. The comparison of the orders is with that state.", "Without a U, the gap in r²SCAN of a compound with moments on an open d shell can be several times too narrow."]}}